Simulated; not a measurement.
{"series": "Clusters of 2 atoms on bare β-Si₃N₄(0001)", "what_changes": "the metal", "about": "These values are gathered from the members' own records, and the series may have further members that aren't given here. A pair of members is compared in the methods that have both. The methods disagree on it if two put it in opposite orders, each by more than any stated margin, and it's otherwise too close to tell if one is within that margin. Signs are counted likewise. A percentage is null where the mean size is within the margin. Agreement between methods doesn't show that they're right.", "quantities": [{"quantity": "binding per atom, against lone adatoms, in eV", "methods_and_checks": ["Slab DFT in our DFT code, on the lowest flat and heaped clusters that a search with learned potentials and DFT found. Each semilocal method relaxed those, and any hybrid's or VASP's values are single points. A positive binding is a gain. One that breaks or much stretches a bond of the slab counts as reacted, and is used only where no other was found, or where most clusters react. A cluster is heaped if an atom sits on top of others, or stands over 1.2 Å above one and clearly further from the slab, so an upright one counts. Any other is called flat, and can be tilted, puckered or even three-dimensional. Either may be a saddle. This method missed our own marks against measurements. In r²SCAN+rVV10, dimers' binding on metals had a median error of 47% (0.09 eV; always guessing the measured median gives 34%), too strong in 6 of 14, with the right sign in 10 of 11 changes over 0.1 eV. Lone atoms' binding, nearly all on metals, had a median error of 26% (0.53 eV; always guessing the measured median gives 15%), too strong in 21 of 26, with the right sign in 48 of 62 changes over 0.1 eV. Whether the flat cluster of six is the lower gave the observed wetting in 50 of 59 pairs, and wrongly said 'wets' in 9 and 'does not wet' in 0, while guessing that metals alone are wetted gets 50. No nitride, silica or passivated face was among these. The search can miss a form's lowest cluster, and the slab, its mesh or a sheet's cell can be too small. A search of twice the effort from another seed, on 25 random pairs whose surface mostly stays intact, ended over 0.1 eV lower for 8 of 129 structures and as much higher for 1 (by at most 1.2 eV, or 11% of that one's binding against free atoms). It found 6 forms that the first hadn't, and missed 3. With a denser mesh (and a metal one layer thicker) or a wider sheet, the binding per atom of 12 clusters of four against free atoms moved by at most 0.09 eV (2%). Heaped less flat moved by at most 0.11 eV (10% of its mean size), but for one case whose new search missed the lowest heap, by 2.0 eV."], "members": [{"member": "Ag", "note": "Its flat form's atoms differ in height by 0.9 Å, so that form isn't a level layer.", "r²SCAN+rVV10": 0.08, "PBEsol": 0.15, "rev-vdW-DF2": 0.24, "HSE06+D3(BJ)": 0.15}, {"member": "Al", "note": "Its own record lists doubts.", "r²SCAN+rVV10": -0.79, "PBEsol": -0.48, "rev-vdW-DF2": -0.34, "HSE06+D3(BJ)": -0.66}, {"member": "Au", "note": "Its flat form's atoms differ in height by 1.1 Å, so that form isn't a level layer. In PBEsol its lone adatom is another, from a wider search.", "r²SCAN+rVV10": 0.5, "PBEsol": 0.42, "rev-vdW-DF2": 0.5, "HSE06+D3(BJ)": 0.54}, {"member": "Bi", "r²SCAN+rVV10": 0.57, "PBEsol": 0.62, "rev-vdW-DF2": 0.57, "HSE06+D3(BJ)": 0.67}, {"member": "Co", "r²SCAN+rVV10": -0.2, "PBEsol": -0.01, "rev-vdW-DF2": 0.02, "HSE06+D3(BJ)": -0.28}, {"member": "Cu", "r²SCAN+rVV10": 0.04, "PBEsol": 0.11, "rev-vdW-DF2": 0.18, "HSE06+D3(BJ)": 0.09}, {"member": "Fe", "r²SCAN+rVV10": -0.28, "PBEsol": -0.12, "rev-vdW-DF2": -0.13, "HSE06+D3(BJ)": -0.36}, {"member": "In", "r²SCAN+rVV10": 0.33, "PBEsol": 0.43, "rev-vdW-DF2": 0.28, "HSE06+D3(BJ)": 0.36}, {"member": "Ir", "r²SCAN+rVV10": 0.38, "PBEsol": 0.33, "rev-vdW-DF2": 0.4, "HSE06+D3(BJ)": 0.3}, {"member": "Mg", "note": "Its own record lists doubts.", "r²SCAN+rVV10": -0.12, "PBEsol": 0.03, "rev-vdW-DF2": 0.07, "HSE06+D3(BJ)": -0.04}, {"member": "Mn", "r²SCAN+rVV10": -0.68, "PBEsol": -0.43, "rev-vdW-DF2": -0.55, "HSE06+D3(BJ)": -0.62}, {"member": "Mo", "note": "Its flat form's atoms differ in height by 1.4 Å, so that form isn't a level layer. Its heaped form reaches 1.2 Å deeper than the flat one, into the surface or a hollow of it, and so isn't a mound on top. Its own record lists doubts.", "r²SCAN+rVV10": 0.07, "PBEsol": 0.51, "rev-vdW-DF2": 0.45, "HSE06+D3(BJ)": -0.06}, {"member": "Nb", "note": "Its flat form's atoms differ in height by 1.2 Å, so that form isn't a level layer. Its heaped form reaches 1.4 Å deeper than the flat one, into the surface or a hollow of it, and so isn't a mound on top. Its own record lists doubts.", "r²SCAN+rVV10": -0.35, "HSE06+D3(BJ)": -0.12}, {"member": "Ni", "note": "Its own record lists doubts.", "r²SCAN+rVV10": 0.03, "PBEsol": -0.04, "rev-vdW-DF2": 0.04, "HSE06+D3(BJ)": 0.03}, {"member": "Pd", "note": "Its own record lists doubts.", "r²SCAN+rVV10": 0.04, "PBEsol": -0.05, "rev-vdW-DF2": 0.02, "HSE06+D3(BJ)": 0.06}, {"member": "Pt", "note": "Its own record lists doubts.", "r²SCAN+rVV10": 0.22, "PBEsol": 0.09, "rev-vdW-DF2": 0.18, "HSE06+D3(BJ)": 0.2}, {"member": "Rh", "r²SCAN+rVV10": 0.13, "PBEsol": 0.13, "rev-vdW-DF2": 0.18, "HSE06+D3(BJ)": 0.07}, {"member": "Ru", "note": "Its own record lists doubts.", "r²SCAN+rVV10": 0.09, "PBEsol": 0.26, "rev-vdW-DF2": 0.3, "HSE06+D3(BJ)": -0.14}, {"member": "Sb", "r²SCAN+rVV10": 0.69, "PBEsol": 0.69, "rev-vdW-DF2": 0.73, "HSE06+D3(BJ)": 0.76}, {"member": "Sn", "note": "Its own record lists doubts.", "r²SCAN+rVV10": 0.25, "PBEsol": 0.23, "rev-vdW-DF2": 0.15, "HSE06+D3(BJ)": 0.26}, {"member": "Ta", "note": "Its flat form's atoms differ in height by 1.3 Å, so that form isn't a level layer. Its heaped form reaches 1.5 Å deeper than the flat one, into the surface or a hollow of it, and so isn't a mound on top. Its own record lists doubts.", "r²SCAN+rVV10": -0.7, "PBEsol": -0.73, "rev-vdW-DF2": -0.67, "HSE06+D3(BJ)": -0.56}, {"member": "Ti", "note": "The surface reacts, and a lower structure may well have been missed.", "r²SCAN+rVV10": -0.46, "PBEsol": -0.47, "rev-vdW-DF2": -0.59, "HSE06+D3(BJ)": -0.29}, {"member": "W", "note": "Its flat form's atoms differ in height by 1.3 Å, so that form isn't a level layer. Its heaped form reaches 1.2 Å deeper than the flat one, into the surface or a hollow of it, and so isn't a mound on top. Its own record lists doubts.", "r²SCAN+rVV10": 0.0, "PBEsol": 0.28, "rev-vdW-DF2": 0.23, "HSE06+D3(BJ)": -0.16}, {"member": "Zn", "note": "Its flat form's atoms differ in height by 1.2 Å, so that form isn't a level layer. In PBEsol and rev-vdW-DF2 a structure is from another search. Its own record lists doubts.", "r²SCAN+rVV10": -0.05, "PBEsol": -0.07, "rev-vdW-DF2": -0.2, "HSE06+D3(BJ)": 0.02}], "agreement": {"margin": 0.04, "all methods": {"on_each_member's_sign": {"agree": 15, "disagree": 5, "too_close_to_tell": 4}, "on_each_pair's_order": {"agree": 202, "disagree": 45, "too_close_to_tell": 29}}, "HSE06+D3(BJ) against r²SCAN+rVV10": {"on_each_member's_sign": {"agree": 16, "disagree": 2, "too_close_to_tell": 6}, "on_each_pair's_order": {"agree": 234, "disagree": 13, "too_close_to_tell": 29}, "mean_difference": 0.0179, "mean_absolute_difference_as_percent_of_the_mean_size": 29.9, "mean_absolute_difference_in_changes_between_members_as_percent_of_their_mean_size": 27.7}, "PBEsol against r²SCAN+rVV10": {"on_each_member's_sign": {"agree": 17, "disagree": 0, "too_close_to_tell": 6}, "on_each_pair's_order": {"agree": 204, "disagree": 18, "too_close_to_tell": 31}, "mean_difference": 0.0757, "mean_absolute_difference_as_percent_of_the_mean_size": 40.9, "mean_absolute_difference_in_changes_between_members_as_percent_of_their_mean_size": 37.6}, "rev-vdW-DF2 against r²SCAN+rVV10": {"on_each_member's_sign": {"agree": 17, "disagree": 1, "too_close_to_tell": 5}, "on_each_pair's_order": {"agree": 204, "disagree": 20, "too_close_to_tell": 29}, "mean_difference": 0.0835, "mean_absolute_difference_as_percent_of_the_mean_size": 43.3, "mean_absolute_difference_in_changes_between_members_as_percent_of_their_mean_size": 39.0}}}, {"quantity": "energy per atom over the bulk metal, in eV", "methods_and_checks": ["Slab DFT in our DFT code, on the lowest flat and heaped clusters that a search with learned potentials and DFT found. Each semilocal method relaxed those, and any hybrid's or VASP's values are single points. A positive binding is a gain. One that breaks or much stretches a bond of the slab counts as reacted, and is used only where no other was found, or where most clusters react. A cluster is heaped if an atom sits on top of others, or stands over 1.2 Å above one and clearly further from the slab, so an upright one counts. Any other is called flat, and can be tilted, puckered or even three-dimensional. Either may be a saddle. This method missed our own marks against measurements. In r²SCAN+rVV10, dimers' binding on metals had a median error of 47% (0.09 eV; always guessing the measured median gives 34%), too strong in 6 of 14, with the right sign in 10 of 11 changes over 0.1 eV. Lone atoms' binding, nearly all on metals, had a median error of 26% (0.53 eV; always guessing the measured median gives 15%), too strong in 21 of 26, with the right sign in 48 of 62 changes over 0.1 eV. Whether the flat cluster of six is the lower gave the observed wetting in 50 of 59 pairs, and wrongly said 'wets' in 9 and 'does not wet' in 0, while guessing that metals alone are wetted gets 50. No nitride, silica or passivated face was among these. The search can miss a form's lowest cluster, and the slab, its mesh or a sheet's cell can be too small. A search of twice the effort from another seed, on 25 random pairs whose surface mostly stays intact, ended over 0.1 eV lower for 8 of 129 structures and as much higher for 1 (by at most 1.2 eV, or 11% of that one's binding against free atoms). It found 6 forms that the first hadn't, and missed 3. With a denser mesh (and a metal one layer thicker) or a wider sheet, the binding per atom of 12 clusters of four against free atoms moved by at most 0.09 eV (2%). Heaped less flat moved by at most 0.11 eV (10% of its mean size), but for one case whose new search missed the lowest heap, by 2.0 eV."], "members": [{"member": "Ag", "note": "Its flat form's atoms differ in height by 0.9 Å, so that form isn't a level layer.", "r²SCAN+rVV10": 0.59, "PBEsol": 0.51, "rev-vdW-DF2": 0.47}, {"member": "Al", "note": "Its own record lists doubts.", "r²SCAN+rVV10": -0.66, "PBEsol": -0.58, "rev-vdW-DF2": -0.8}, {"member": "Au", "note": "Its flat form's atoms differ in height by 1.1 Å, so that form isn't a level layer. In PBEsol its lone adatom is another, from a wider search.", "r²SCAN+rVV10": 0.53, "PBEsol": 0.46, "rev-vdW-DF2": 0.4}, {"member": "Co", "r²SCAN+rVV10": 0.5, "PBEsol": 0.71, "rev-vdW-DF2": 0.63}, {"member": "Cu", "r²SCAN+rVV10": 0.42, "PBEsol": 0.36, "rev-vdW-DF2": 0.3}, {"member": "Fe", "r²SCAN+rVV10": 0.33, "PBEsol": 0.63, "rev-vdW-DF2": 0.56}, {"member": "Ir", "r²SCAN+rVV10": 1.19, "PBEsol": 1.19, "rev-vdW-DF2": 1.09}, {"member": "Mg", "note": "Its own record lists doubts.", "r²SCAN+rVV10": -1.69, "PBEsol": -1.46, "rev-vdW-DF2": -1.57}, {"member": "Mo", "note": "Its flat form's atoms differ in height by 1.4 Å, so that form isn't a level layer. Its heaped form reaches 1.2 Å deeper than the flat one, into the surface or a hollow of it, and so isn't a mound on top. Its own record lists doubts.", "r²SCAN+rVV10": 0.81, "PBEsol": 0.6, "rev-vdW-DF2": 0.61}, {"member": "Nb", "note": "Its flat form's atoms differ in height by 1.2 Å, so that form isn't a level layer. Its heaped form reaches 1.4 Å deeper than the flat one, into the surface or a hollow of it, and so isn't a mound on top. Its own record lists doubts.", "r²SCAN+rVV10": 0.15}, {"member": "Ni", "note": "Its own record lists doubts.", "r²SCAN+rVV10": 0.36, "PBEsol": 0.38, "rev-vdW-DF2": 0.3}, {"member": "Pd", "note": "Its own record lists doubts.", "r²SCAN+rVV10": 0.06, "PBEsol": -0.02, "rev-vdW-DF2": -0.05}, {"member": "Pt", "note": "Its own record lists doubts.", "r²SCAN+rVV10": 0.29, "PBEsol": 0.24, "rev-vdW-DF2": 0.19}, {"member": "Rh", "r²SCAN+rVV10": 0.61, "PBEsol": 0.67, "rev-vdW-DF2": 0.6}, {"member": "Ru", "note": "Its own record lists doubts.", "r²SCAN+rVV10": 1.26, "PBEsol": 1.38, "rev-vdW-DF2": 1.29}, {"member": "Ta", "note": "Its flat form's atoms differ in height by 1.3 Å, so that form isn't a level layer. Its heaped form reaches 1.5 Å deeper than the flat one, into the surface or a hollow of it, and so isn't a mound on top. Its own record lists doubts.", "r²SCAN+rVV10": 0.66, "PBEsol": 0.7, "rev-vdW-DF2": 0.62}, {"member": "Ti", "note": "The surface reacts, and a lower structure may well have been missed.", "r²SCAN+rVV10": -1.85, "PBEsol": -1.74, "rev-vdW-DF2": -1.81}, {"member": "W", "note": "Its flat form's atoms differ in height by 1.3 Å, so that form isn't a level layer. Its heaped form reaches 1.2 Å deeper than the flat one, into the surface or a hollow of it, and so isn't a mound on top. Its own record lists doubts.", "r²SCAN+rVV10": 1.65, "PBEsol": 1.45, "rev-vdW-DF2": 1.44}, {"member": "Zn", "note": "Its flat form's atoms differ in height by 1.2 Å, so that form isn't a level layer. In PBEsol and rev-vdW-DF2 a structure is from another search. Its own record lists doubts.", "r²SCAN+rVV10": -0.15, "PBEsol": -0.02, "rev-vdW-DF2": -0.09}], "agreement": {"margin": 0.04, "all methods": {"on_each_member's_sign": {"agree": 16, "disagree": 1, "too_close_to_tell": 1}, "on_each_pair's_order": {"agree": 135, "disagree": 7, "too_close_to_tell": 11}}, "PBEsol against r²SCAN+rVV10": {"on_each_member's_sign": {"agree": 16, "disagree": 0, "too_close_to_tell": 2}, "on_each_pair's_order": {"agree": 135, "disagree": 7, "too_close_to_tell": 11}, "mean_difference": 0.0306, "mean_absolute_difference_as_percent_of_the_mean_size": 15.1, "mean_absolute_difference_in_changes_between_members_as_percent_of_their_mean_size": 16.9}, "rev-vdW-DF2 against r²SCAN+rVV10": {"on_each_member's_sign": {"agree": 17, "disagree": 1}, "on_each_pair's_order": {"agree": 136, "disagree": 4, "too_close_to_tell": 13}, "mean_difference": -0.0406, "mean_absolute_difference_as_percent_of_the_mean_size": 14.3, "mean_absolute_difference_in_changes_between_members_as_percent_of_their_mean_size": 14.3}}}, {"quantity": "heaped less flat, for the whole cluster (positive if flat is lower), in eV", "methods_and_checks": ["Slab DFT in our DFT code, on the lowest flat and heaped clusters that a search with learned potentials and DFT found. Each semilocal method relaxed those, and any hybrid's or VASP's values are single points. A positive binding is a gain. One that breaks or much stretches a bond of the slab counts as reacted, and is used only where no other was found, or where most clusters react. A cluster is heaped if an atom sits on top of others, or stands over 1.2 Å above one and clearly further from the slab, so an upright one counts. Any other is called flat, and can be tilted, puckered or even three-dimensional. Either may be a saddle. This method missed our own marks against measurements. In r²SCAN+rVV10, dimers' binding on metals had a median error of 47% (0.09 eV; always guessing the measured median gives 34%), too strong in 6 of 14, with the right sign in 10 of 11 changes over 0.1 eV. Lone atoms' binding, nearly all on metals, had a median error of 26% (0.53 eV; always guessing the measured median gives 15%), too strong in 21 of 26, with the right sign in 48 of 62 changes over 0.1 eV. Whether the flat cluster of six is the lower gave the observed wetting in 50 of 59 pairs, and wrongly said 'wets' in 9 and 'does not wet' in 0, while guessing that metals alone are wetted gets 50. No nitride, silica or passivated face was among these. The search can miss a form's lowest cluster, and the slab, its mesh or a sheet's cell can be too small. A search of twice the effort from another seed, on 25 random pairs whose surface mostly stays intact, ended over 0.1 eV lower for 8 of 129 structures and as much higher for 1 (by at most 1.2 eV, or 11% of that one's binding against free atoms). It found 6 forms that the first hadn't, and missed 3. With a denser mesh (and a metal one layer thicker) or a wider sheet, the binding per atom of 12 clusters of four against free atoms moved by at most 0.09 eV (2%). Heaped less flat moved by at most 0.11 eV (10% of its mean size), but for one case whose new search missed the lowest heap, by 2.0 eV."], "members": [{"member": "Au", "note": "Its flat form's atoms differ in height by 1.1 Å, so that form isn't a level layer. In PBEsol its lone adatom is another, from a wider search.", "r²SCAN+rVV10": 0.82, "PBEsol": 0.85, "rev-vdW-DF2": 0.68, "HSE06+D3(BJ)": 0.76}, {"member": "Bi", "r²SCAN+rVV10": 3.26, "PBEsol": 3.16, "rev-vdW-DF2": 3.08, "HSE06+D3(BJ)": 3.51}, {"member": "Ir", "r²SCAN+rVV10": 4.05, "PBEsol": 4.73, "rev-vdW-DF2": 4.23, "HSE06+D3(BJ)": 4.03}, {"member": "Mg", "note": "Its own record lists doubts.", "r²SCAN+rVV10": 3.46, "PBEsol": 3.01, "HSE06+D3(BJ)": 3.31}, {"member": "Mo", "note": "Its flat form's atoms differ in height by 1.4 Å, so that form isn't a level layer. Its heaped form reaches 1.2 Å deeper than the flat one, into the surface or a hollow of it, and so isn't a mound on top. Its own record lists doubts.", "r²SCAN+rVV10": -0.25, "PBEsol": -0.62, "rev-vdW-DF2": -0.53, "HSE06+D3(BJ)": -0.34}, {"member": "Nb", "note": "Its flat form's atoms differ in height by 1.2 Å, so that form isn't a level layer. Its heaped form reaches 1.4 Å deeper than the flat one, into the surface or a hollow of it, and so isn't a mound on top. Its own record lists doubts.", "r²SCAN+rVV10": -0.18, "HSE06+D3(BJ)": -0.34}, {"member": "Pt", "note": "Its own record lists doubts.", "r²SCAN+rVV10": 3.75, "HSE06+D3(BJ)": 3.84}, {"member": "Sb", "r²SCAN+rVV10": 3.24, "PBEsol": 3.17, "rev-vdW-DF2": 3.11, "HSE06+D3(BJ)": 3.5}, {"member": "Ta", "note": "Its flat form's atoms differ in height by 1.3 Å, so that form isn't a level layer. Its heaped form reaches 1.5 Å deeper than the flat one, into the surface or a hollow of it, and so isn't a mound on top. Its own record lists doubts.", "r²SCAN+rVV10": 0.4, "PBEsol": 0.04, "rev-vdW-DF2": 0.19, "HSE06+D3(BJ)": 0.25}, {"member": "W", "note": "Its flat form's atoms differ in height by 1.3 Å, so that form isn't a level layer. Its heaped form reaches 1.2 Å deeper than the flat one, into the surface or a hollow of it, and so isn't a mound on top. Its own record lists doubts.", "r²SCAN+rVV10": 0.25, "PBEsol": -0.34, "rev-vdW-DF2": -0.22, "HSE06+D3(BJ)": 0.1}], "agreement": {"margin": 0.05, "all methods": {"on_each_member's_sign": {"agree": 8, "disagree": 1, "too_close_to_tell": 1}, "on_each_pair's_order": {"agree": 41, "disagree": 2, "too_close_to_tell": 2}}, "HSE06+D3(BJ) against r²SCAN+rVV10": {"on_each_member's_sign": {"agree": 10, "disagree": 0}, "on_each_pair's_order": {"agree": 41, "disagree": 2, "too_close_to_tell": 2}, "mean_difference": -0.018, "mean_absolute_difference_as_percent_of_the_mean_size": 7.0, "mean_absolute_difference_in_changes_between_members_as_percent_of_their_mean_size": 8.8}, "PBEsol against r²SCAN+rVV10": {"on_each_member's_sign": {"agree": 6, "disagree": 1, "too_close_to_tell": 1}, "on_each_pair's_order": {"agree": 25, "disagree": 2, "too_close_to_tell": 1}, "mean_difference": -0.154, "mean_absolute_difference_as_percent_of_the_mean_size": 16.8, "mean_absolute_difference_in_changes_between_members_as_percent_of_their_mean_size": 21.8}, "rev-vdW-DF2 against r²SCAN+rVV10": {"on_each_member's_sign": {"agree": 6, "disagree": 1}, "on_each_pair's_order": {"agree": 20, "disagree": 0, "too_close_to_tell": 1}, "mean_difference": -0.176, "mean_absolute_difference_as_percent_of_the_mean_size": 13.0, "mean_absolute_difference_in_changes_between_members_as_percent_of_their_mean_size": 10.7}}}]}